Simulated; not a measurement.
{"material": "Pm-3m ScPd₃(111) on R-3m LiCoO₂(0001)", "family": "metals on semiconductors and insulators", "design": {"substrate": "LiCoO2", "film": "ScPd3", "fit": 1}, "method": "One abrupt interface between two stoichiometric slabs in vacuum, at 0 K, with the film strained to the substrate. Indices are on the axes of each space group's standard setting. Each crystal was relaxed beforehand in r²SCAN+rVV10 in VASP. The learned potential PET-MAD ranked its faces and endings, and with D3 chose the arrangement, and but for magnetic metals and some other magnets set the film's thinning and inner displacements and each slab's far face, which DFT holds as they are. r²SCAN+rVV10 in our DFT code (PAW, 480 eV, dipole correction) relaxed up to 6 Å on each side of the interface, and the same atoms of each slab alone, for up to three pairs of endings. The values are those of the pair with the highest work of separation less the cost of its two cuts, which is the potential's less what the bare slabs gain in DFT. Band edges are those of the unstrained bulk crystals in HSE06, plus any spin–orbit shift from r²SCAN in VASP, lined up by the atoms' potentials in each slab's middle, and followed to the interface along any field there.", "check_against_measurements": {"summary": "The barriers were compared with published measurements on 249 pairs, whatever face was measured and with a pair's two barriers related by its measured gap, and were 0.45 eV off for electrons and 0.53 for holes (root mean square), with the largest misses on wide gaps. Their differences between two substrates under one metal beat predicting none, though for electrons only narrowly without the gaps of over 5 eV, but those between two metals on one substrate didn't: they were 0.44 eV off against 0.38, though 70% of those measured at 0.2 eV or more had the right sign. The works were compared with those of 62 pairs, mostly from liquid drops on ceramics or glass and then raised by 28% (the median by which the solid metals' calculated surface energies exceed their liquids' measured surface tensions), and were 0.76 J/m² too high on average, most of all on nitrides, SiC and diamond, and their differences were worse than predicting none (1.04 against 0.54 J/m²). The dipole is unchecked. Where two metals' barriers were calculated to differ by 0.65 eV or more, the measured difference was typically a third of that, so a ranking of metals is the calculation's, and may not hold in real contacts. The 25 electron barriers that were calculated at 0.6 eV or less, with 1.5 eV or more for holes, were 0.5 eV too low on average. About a fifth of the library was added after this comparison: most of its magnets, ordered alloys and semimetals, every crystal of over 24 atoms, and those with Pr, Nd or a noble gas. Eleven electron barriers with those metals, seven of them Cr's, were then 0.77 eV off, or 0.43 without Cr on BN, which was 2.2 eV too low. Three more were stopped unfinished.", "properties": {"electron barrier": {"bar": "missed, with an error in a change of substrate of 0.63 eV, against a bar of 0.40 and 1.31 for predicting no change", "least_change_taken_as_resolved": "0.65 eV"}, "hole barrier": {"bar": "missed, with an error in a change of substrate of 0.80 eV, against a bar of 0.40 and 1.71 for predicting no change", "least_change_taken_as_resolved": "0.8 eV"}}, "failed": {"a barrier's change between two metals on one substrate": "an error of 0.44 eV, against a bar of 0.40 and 0.38 for predicting no change", "work of separation": "an error in a change of 1.04 J/m², against a bar of 0.45 and 0.54 for predicting no change"}}, "known_limit": "Against measurements of liquid metals on crystals with a gap, this method's works of separation did worse than predicting no change. They are those of ideal, clean faces, and can be many times the measured ones, above all on diamond, SiC and nitrides. Our DFT code often warns that a k-mesh, which is shifted off Γ, lacks the crystal's symmetry. For 107 bulk crystals with that warning, the HSE06 gaps were within 0.1 eV of VASP's. Its effect on the slabs is untested.", "warnings": ["LiCoO₂ is taken to have no magnetic order, and so has no spin here, whether or not r²SCAN would give it a moment.", "Nothing tests how far the two crystals would react in time, or whether this interface could be grown. Other faces, endings or oxygen contents can give very different values."], "caution": "Some of these results are doubtful; see the notes after them.", "substrate": {"formula": "LiCoO2", "space_group": "R-3m", "lattice_lengths_A": [2.803, 2.803, 13.86], "face": "(0001)", "cells_in_the_ending": 2, "outer_planes_before_relaxing": "Li, O₂ at 1.3 Å, Co₂ at 2.3 Å", "on_the_relaxed_bare_face": "each element's outermost atom lies at a depth of 0.0 Å for Li, 0.9 Å for O and 1.9 Å for Co", "hse06_gap_eV": 4.25, "r2scan_rvv10_gap_without_spin_orbit_coupling_eV": 1.92, "spin_orbit_coupling_included": false, "bare_ionisation_energy_eV": 4.05, "bare_electron_affinity_eV": -0.21}, "film": {"formula": "ScPd3", "space_group": "Pm-3m", "lattice_lengths_A": [3.966, 3.966, 3.966], "face": "(111)", "cells_in_the_ending": 1, "outer_planes_before_relaxing": "ScPd₃, ScPd₃ at 2.3 Å", "on_the_relaxed_bare_face": "each element's outermost atom lies at a depth of 0.0 Å for Pd and 0.1 Å for Sc", "note": "The lattice lengths are the unstrained crystal's, and the bare levels the strained film's.", "bare_work_function_eV": 4.52}, "fit": "1 cell of ScPd₃(111) on 4 of LiCoO₂(0001), with [01-1] along [1-210], in 27.2 Å² and 88 atoms; the film is strained by +0.0% and +0.0% in the plane and +0.3% along its normal", "values": {"electron_barrier_eV": 1.47, "hole_barrier_eV": 2.78, "work_of_separation_J_per_m2": 1.48, "shortest_distance_across_A": 2.16, "interface_dipole_eV": 3.25}, "standard_errors": {}, "definitions": {"electron_barrier_eV": "The substrate's conduction edge less the Fermi level.", "hole_barrier_eV": "The Fermi level less the substrate's valence edge.", "work_of_separation_J_per_m2": "The energy to part the interface into two relaxed slabs, with the film still strained.", "shortest_distance_across_A": "The shortest distance between an atom of the substrate and one of the film.", "interface_dipole_eV": "How far joining raises the film's levels against the substrate's, from where a common vacuum level puts them."}, "search": ["the learned potential PET-MAD, with D3's dispersion, relaxed 32 placings, and has a work of separation of 1.78 J/m² for this one", "LiCoO₂(0001) is made neutral by a partly filled outer plane, and ends, before relaxing and in 2 cells of its face, in Li, O₂ at 1.3 Å, Co₂ at 2.3 Å", "ScPd₃ ends, before relaxing and in one cell of its face, in ScPd₃, ScPd₃ at 2.3 Å"], "other_endings": [], "bonding": "shortest distance across 2.16 Å (Sc–O, the film's atom first); contacts within 1.17 times their covalent radii and 0.7 Å of both atoms' shortest: Sc–O 3.7 per nm² at 2.16 Å, Pd–Li 22.0 per nm² at 2.50–2.60 Å", "structure": {"cell_A": [[-5.606, 0.0, 0.0], [2.803, -4.855, 0.0], [0.0, 0.0, 44.8]], "symbols": "Li O O Co Co O O Li Li O O Co Co O O Li Li O O Co Co O O Li Li O O Co Co O O Li Li O O Co Co O O Li Li O O Co Co O O Li Li O O Co Co O O Li Li O O Co Co O O Li Sc Pd Pd Pd Sc Pd Pd Pd Sc Pd Pd Pd Sc Pd Pd Pd Sc Pd Pd Pd Sc Pd Pd Pd", "substrate_atoms": 64, "positions_from_the_learned_potential_A": [[-1.44, -4.07, 6.8], [-4.19, -2.42, 7.74], [-1.42, -2.44, 7.68], [0.01, -3.23, 8.69], [-2.81, -3.24, 8.74], [-1.39, -4.04, 9.74], [-0.02, -1.63, 9.73], [-1.4, -2.43, 11.03], [-2.8, -4.85, 11.04], [-2.8, -3.24, 12.34], [-0.0, -3.24, 12.34], [0.0, -1.62, 13.37], [-1.4, -4.05, 13.37], [-1.4, -2.43, 14.39], [-2.8, -4.86, 14.39], [0.0, -3.24, 15.68], [-2.8, -3.24, 15.68], [-1.4, -4.05, 16.96], [-0.0, -1.62, 16.96], [-2.8, -4.86, 17.99], [-1.4, -2.43, 17.99], [0.0, -3.24, 19.01], [-2.8, -3.24, 19.01], [-0.01, -1.62, 20.31], [-1.41, -4.04, 20.31], [-1.4, -2.43, 21.63], [1.4, -2.44, 21.6], [-2.81, -3.24, 22.64], [0.0, -3.24, 22.64], [0.01, -1.61, 23.62], [-1.41, -4.06, 23.62], [-1.41, -2.43, 24.65], [-2.85, -1.64, 6.8], [-2.79, -4.85, 7.74], [-2.82, -0.01, 7.68], [-1.39, -0.81, 8.69], [-4.21, -0.81, 8.74], [-2.79, -1.61, 9.74], [1.39, -4.06, 9.73], [-2.8, -0.0, 11.03], [-4.2, -2.43, 11.04], [-4.2, -0.81, 12.34], [-1.4, -0.81, 12.34], [1.4, -4.05, 13.37], [-2.8, -1.62, 13.37], [0.0, -4.86, 14.39], [-4.2, -2.43, 14.39], [-1.4, -0.81, 15.68], [-4.2, -0.81, 15.68], [-2.8, -1.62, 16.96], [1.4, -4.05, 16.96], [-4.2, -2.43, 17.99], [0.0, -4.86, 17.99], [-1.4, -0.81, 19.01], [-4.2, -0.81, 19.01], [1.4, -4.04, 20.31], [-2.81, -1.62, 20.31], [0.01, -4.85, 21.6], [2.79, -4.85, 21.6], [-4.21, -0.81, 22.56], [-1.4, -0.8, 22.64], [1.4, -4.05, 23.72], [-2.82, -1.61, 23.62], [-4.21, -0.81, 24.76], [-1.4, -2.42, 37.93], [-4.2, -2.4, 38.0], [-2.82, -0.0, 38.0], [-5.59, -0.01, 38.0], [-4.21, -0.81, 35.77], [-1.4, -0.8, 35.74], [-2.81, -3.24, 35.74], [-0.0, -3.23, 35.74], [1.4, -4.04, 33.46], [-1.4, -4.04, 33.46], [0.0, -1.61, 33.46], [-2.8, -1.61, 33.46], [-1.4, -2.42, 31.17], [-4.2, -2.42, 31.17], [0.0, -4.85, 31.17], [-2.8, -4.85, 31.17], [-4.2, -0.81, 28.94], [-1.4, -0.79, 28.9], [-2.82, -3.24, 28.9], [0.02, -3.24, 28.9], [1.39, -4.05, 25.85], [-1.4, -4.05, 26.69], [0.0, -1.61, 26.69], [-2.81, -1.61, 26.69]], "relaxed_positions_A": [[-1.44, -4.07, 6.8], [-4.19, -2.42, 7.74], [-1.42, -2.44, 7.68], [0.01, -3.23, 8.69], [-2.81, -3.24, 8.74], [-1.39, -4.04, 9.74], [-0.02, -1.63, 9.73], [-1.4, -2.43, 11.03], [-2.8, -4.85, 11.04], [-2.8, -3.24, 12.34], [0.0, -3.24, 12.34], [0.0, -1.62, 13.37], [-1.4, -4.05, 13.37], [-1.4, -2.43, 14.39], [-2.8, -4.86, 14.39], [0.0, -3.24, 15.68], [-2.8, -3.24, 15.68], [-1.4, -4.05, 16.96], [0.0, -1.62, 16.96], [-2.8, -4.86, 17.99], [-1.4, -2.43, 17.99], [0.0, -3.24, 19.01], [-2.8, -3.24, 19.01], [-0.01, -1.62, 20.3], [-1.4, -4.04, 20.3], [-1.4, -2.43, 21.61], [1.4, -2.44, 21.59], [-2.81, -3.24, 22.64], [0.01, -3.24, 22.64], [0.01, -1.61, 23.61], [-1.4, -4.06, 23.61], [-1.4, -2.43, 24.65], [-2.85, -1.64, 6.8], [-2.79, -4.85, 7.74], [-2.82, -0.01, 7.68], [-1.39, -0.81, 8.69], [-4.21, -0.81, 8.74], [-2.79, -1.61, 9.74], [1.39, -4.06, 9.73], [-2.8, -0.0, 11.03], [-4.2, -2.43, 11.04], [-4.2, -0.81, 12.34], [-1.4, -0.81, 12.34], [1.4, -4.05, 13.37], [-2.8, -1.62, 13.37], [0.0, -4.86, 14.39], [-4.2, -2.43, 14.39], [-1.4, -0.81, 15.68], [-4.2, -0.81, 15.68], [-2.8, -1.62, 16.96], [1.4, -4.05, 16.96], [-4.2, -2.43, 17.99], [0.0, -4.86, 17.99], [-1.4, -0.81, 19.01], [-4.2, -0.81, 19.01], [1.4, -4.05, 20.3], [-2.8, -1.62, 20.3], [0.01, -4.85, 21.59], [2.79, -4.85, 21.59], [-4.21, -0.81, 22.56], [-1.4, -0.8, 22.64], [1.4, -4.05, 23.73], [-2.82, -1.61, 23.61], [-4.21, -0.81, 24.76], [-1.4, -2.43, 37.91], [-4.2, -2.41, 37.98], [-2.82, -0.01, 37.98], [-5.59, -0.02, 37.98], [-4.2, -0.81, 35.75], [-1.4, -0.81, 35.72], [-2.8, -3.24, 35.72], [0.0, -3.24, 35.72], [1.4, -4.05, 33.44], [-1.4, -4.05, 33.44], [0.0, -1.62, 33.44], [-2.8, -1.62, 33.44], [-1.4, -2.43, 31.15], [-4.2, -2.43, 31.15], [0.0, -4.86, 31.15], [-2.8, -4.86, 31.15], [-4.2, -0.81, 28.93], [-1.4, -0.78, 28.86], [-2.83, -3.25, 28.86], [0.02, -3.25, 28.86], [1.4, -4.04, 25.88], [-1.41, -4.05, 26.67], [0.0, -1.61, 26.67], [-2.81, -1.62, 26.68]], "largest_force_eV_per_A": 0.023}, "notes_on_the_results": {"warnings": ["LiCoO₂'s bare levels, and so the dipole, are those of its partly filled plane, and may be far from a real surface's. So may the line-up, where the crystals hardly bond.", "The joined cell has rearranged, moving an atom of Li in LiCoO₂ by 1.6 Å, and another search could end elsewhere."]}, "run_times": ["structure search with the learned potential PET-MAD and D3 (88 atoms): 178 s on 16 vCPUs (Intel Xeon).", "r²SCAN+rVV10 potentials and edges of a bulk crystal in our DFT code (4 atoms): 6 s on 16 vCPUs (AMD EPYC).", "HSE06 band edges of a bulk crystal in our DFT code (4 atoms): 6 s on 16 vCPUs (AMD EPYC).", "r²SCAN+rVV10 relaxation of a slab in our DFT code, 3 runs (24 to 88 atoms): 45 to 572 s each on 16 vCPUs (Intel Xeon).", "r²SCAN+rVV10 single point of a slab in our DFT code, 3 runs (24 to 88 atoms): 67 to 327 s each on 16 vCPUs (AMD EPYC, Intel Xeon)."]}